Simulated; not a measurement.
{"series": "Adsorption of water and the alcohols, ROH, on hydroxylated α-Al₂O₃(0001), with 15.3 bridging OH per nm²", "what_changes": "the group R", "about": "These values are gathered from the members' own records, and the series may have further members that aren't given here. A pair of members is compared in the methods that have both. The methods disagree on it if two put it in opposite orders, each by more than any stated margin, and it's otherwise too close to tell if one is within that margin. Signs are counted likewise. A percentage is null where the mean size is within the margin. Agreement between methods doesn't show that they're right.", "quantities": [{"quantity": "adsorption energy, in eV", "methods_and_checks": ["Plane-wave PAW DFT, with one adsorbate in a periodic slab's cell. A learned potential proposed the poses, r²SCAN+rVV10 relaxed the best, and the other functionals took its lowest structure, which they relaxed again on metals and left as it was elsewhere, so another form may be lower in them. Each value is for the lowest structure found in which the adsorbate stays whole, counted from the clean slab and the free adsorbate, and is negative for binding. A member that reacted in every start, or in effect in its lowest structure, is missing. Reactions weren't searched for and no barrier was calculated, so a member with no remark on a lower product may be only metastable too. Members can also differ in their cell, as each one's coverage shows, and unlike surfaces in their slab's thickness and in how fully they're ended."], "members": [{"member": "H2O", "note": "0.7 per nm²; hydrogen-bonded; its class is unchecked against measurements", "r²SCAN+rVV10": -0.7, "rev-vdW-DF2": -0.66, "RPBE-D3": -0.6, "HSE06-D3": -0.68, "ωB97M-V": -0.62}, {"member": "MeOH", "note": "0.7 per nm²; hydrogen-bonded; its class is unchecked against measurements", "r²SCAN+rVV10": -0.73, "rev-vdW-DF2": -0.68, "RPBE-D3": -0.67, "HSE06-D3": -0.71, "ωB97M-V": -0.68}, {"member": "EtOH", "note": "0.7 per nm²; hydrogen-bonded; its class is unchecked against measurements", "r²SCAN+rVV10": -0.78, "rev-vdW-DF2": -0.73, "RPBE-D3": -0.72, "HSE06-D3": -0.78, "ωB97M-V": -0.74}, {"member": "iPrOH", "note": "0.7 per nm²; hydrogen-bonded; its class is unchecked against measurements", "r²SCAN+rVV10": -0.82, "rev-vdW-DF2": -0.77, "RPBE-D3": -0.76, "HSE06-D3": -0.83, "ωB97M-V": -0.79}, {"member": "BuOH", "note": "0.7 per nm²; hydrogen-bonded; its class is unchecked against measurements", "r²SCAN+rVV10": -0.96, "rev-vdW-DF2": -0.88, "RPBE-D3": -0.9, "HSE06-D3": -0.97, "ωB97M-V": -0.94}, {"member": "tBuOH", "note": "0.7 per nm²; hydrogen-bonded; its class is unchecked against measurements", "r²SCAN+rVV10": -0.86, "rev-vdW-DF2": -0.8, "RPBE-D3": -0.79, "HSE06-D3": -0.87, "ωB97M-V": -0.84}, {"member": "CF3CH2OH", "note": "0.7 per nm²; hydrogen-bonded; its class is unchecked against measurements", "r²SCAN+rVV10": -0.9, "rev-vdW-DF2": -0.82, "RPBE-D3": -0.82, "HSE06-D3": -0.85, "ωB97M-V": -0.86}, {"member": "phenol", "note": "0.7 per nm²; hydrogen-bonded; its class is unchecked against measurements", "r²SCAN+rVV10": -0.94, "rev-vdW-DF2": -0.86, "RPBE-D3": -0.91, "HSE06-D3": -0.99, "ωB97M-V": -0.93}], "agreement": {"margin": 0.05, "all methods": {"on_each_member's_sign": {"agree": 8, "disagree": 0}, "on_each_pair's_order": {"agree": 20, "disagree": 0, "too_close_to_tell": 8}}, "rev-vdW-DF2 against r²SCAN+rVV10": {"on_each_member's_sign": {"agree": 8, "disagree": 0}, "on_each_pair's_order": {"agree": 20, "disagree": 0, "too_close_to_tell": 8}, "mean_difference": 0.0612, "mean_absolute_difference_as_percent_of_the_mean_size": 7.3, "mean_absolute_difference_in_changes_between_members_as_percent_of_their_mean_size": 16.2}, "RPBE-D3 against r²SCAN+rVV10": {"on_each_member's_sign": {"agree": 8, "disagree": 0}, "on_each_pair's_order": {"agree": 21, "disagree": 0, "too_close_to_tell": 7}, "mean_difference": 0.065, "mean_absolute_difference_as_percent_of_the_mean_size": 7.8, "mean_absolute_difference_in_changes_between_members_as_percent_of_their_mean_size": 19.0}, "HSE06-D3 against r²SCAN+rVV10": {"on_each_member's_sign": {"agree": 8, "disagree": 0}, "on_each_pair's_order": {"agree": 20, "disagree": 0, "too_close_to_tell": 8}, "mean_difference": 0.00125, "mean_absolute_difference_as_percent_of_the_mean_size": 2.5, "mean_absolute_difference_in_changes_between_members_as_percent_of_their_mean_size": 29.1}, "ωB97M-V against r²SCAN+rVV10": {"on_each_member's_sign": {"agree": 8, "disagree": 0}, "on_each_pair's_order": {"agree": 21, "disagree": 0, "too_close_to_tell": 7}, "mean_difference": 0.0362, "mean_absolute_difference_as_percent_of_the_mean_size": 4.3, "mean_absolute_difference_in_changes_between_members_as_percent_of_their_mean_size": 21.7}}}]}